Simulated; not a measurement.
{"series": "Thermal ALD from MoOCl4 and CH3OH", "what_changes": "the film or its face", "about": "These values are gathered from the members' own records, and the series may have further members that aren't given here. A pair of members is compared in the methods that have both. The methods disagree on it if two put it in opposite orders, each by more than any stated margin, and it's otherwise too close to tell if one is within that margin. Signs are counted likewise. A percentage is null where the mean size is within the margin. Agreement between methods doesn't show that they're right.", "quantities": [{"quantity": "the width of the film's window of self-limited growth up to 400 °C, in K (25 for each temperature in it)", "methods_and_checks": ["Our own mean-field simulations of thermal ALD on one face of the film, every 25 °C from 50 to 650 °C, with rate constants from plane-wave DFT: rev-vdW-DF2's structures and vibrations, and each functional's single points. Doses are 10 Pa of the precursor for 2 s and 100 Pa of each co-reactant for 10 s. optB88-vdW is close kin to rev-vdW-DF2, and RPBE has no dispersion, which can give a molecule a false barrier to landing. The model has only the film's own surface and buries free carbon only where a quantity says so, so it can miss the decomposition that ends a real window. It assumes that by-products never return, so that an uphill cycle can run, that a dose of Si or B limits itself, and that just one layer of a compound film can react in a cycle, and mixes freely. It also assumes that H and a co-reactant's own species don't crowd the precursor's, though in DFT's layers they do. Many windows rest on that, so a note gives rev-vdW-DF2's value with shared crowding where it differs. Each cycle has its own list of steps, whose choice can change a carbon-bearing precursor's growth hundreds of times, and decide whether there is any. A full layer can jam, since a step's products need their whole size in it, which can give a false lack of growth. Growth can be very sensitive to those sizes: making one residue 7% smaller cut one cycle's a hundredfold, and giving fragments that differ only in H their own sizes, in place of one, moved some onsets by over 200 K, in several functionals alike. Growth counts as the film's where it's near its composition, the precursor doesn't go on depositing with its residues, and no one foreign solid stays favoured, with over one atom a nm² of its foreign elements on the face, through all the doses (in unlimited growth, the precursor's) of the last cycle, or of most of the last ones where they swing. One usually is after some dose, so a real film may be impure. Growth doesn't count as self-limited where a longer dose of the precursor, or of a co-reactant with Al or Zn, was found to raise the deposit steeply, to several layers. All four functionals put every checked deposition from a halide, a carbonyl or RuO4 too far uphill, by about half of its enthalpy's mean size, so a lack of growth, or etching, may be false even where they agree. This model missed our pass mark against published processes (70% of each outcome right, and temperatures within 50 K, better than guessing their median and 75% in order). So did an earlier version, whose cases guided its changes. It ran at its own doses, on flat faces, and is fitted to no case, but wasn't built blind to any. Growth counted, self-limited or not, at any temperature that the paper tried, unless one foreign solid stayed favoured. The figures are rev-vdW-DF2's. Its new cases are too few for a pass. Of 6 processes that grew the metal, it grew it in 3, but all of those are just old cases with one more dose. In 6 that grew an oxide or a nitride, it grew no metal, but nothing else either. For 7 precursors, its temperatures of decomposition were a mean 219 K from the published ones (42% of the absolute temperature; +162 K with its sign), or 120 K (23%; +40 K) if their carbon can become graphite, against 85 K for guessing their median. Many of the published ones are only upper bounds, and one is disputed. On the old cases, which are no test of the changes, it grew the metal in 19 of the 24 that did (RPBE in 4, and rev-vdW-DF2 in 2 if every adsorbate crowds every other), and wrongly in 3 of the 11 that didn't. It was off by 78 K (16%; +58 K) in 18 lowest reported temperatures of growth, against 47 K for guessing, and by 267 K (50%; +255 K) in 8 of decomposition, or 126 K (24%; +37 K) with graphite, against 86 K. Temperatures outside 50 to 650 °C count as those ends, and without graphite 9 of the 15 precursors didn't decompose below 650 °C. Most of the processes that grew the metal burn the ligands of Ru, Rh or Ir, and none confirms the model's growth from a chloride, or of a silicide or an aluminide. The model also missed our pass mark on published processes for Co, Cu, Ni, Pt, W and four nitrides, with no silicide or aluminide among them. They were listed beforehand, but the model was then changed after runs on closely related cycles, and a few weren't calculated. In rev-vdW-DF2 it grew the metal in 13 of 15 that did (7 if every adsorbate crowds every other, and 4 in RPBE), though two of those were only a Cu precursor's own decomposition. The count stayed at 13 until more of nitrogen's steps were added, which made it 14, but that came after these results had been seen, so the gain is no test. It grew the metal in just 2 of 12 more that had been set aside as poorer tests. It grew a conducting nitride in 2 of 10 that did, and only from 450 °C. Of 28 that gave an oxide, another nitride or nothing, it wrongly grew the conductor in 11 (4 with that crowding), and nothing in 14. With O₂ or O₃ as the only co-reactant, all 12 processes of Co, Cu, Ni and W really gave oxides, but it gave the metal in 7. It was off by a mean 122 K (23% of the absolute temperature; +89 K with its sign) in 11 lowest reported temperatures of growth, most of all on the nitrides, against 79 K for guessing their median. In 11 temperatures of decomposition, many only bounds and none on Cu or Ni, it was off by 264 K (51%; +264 K), or 135 K (26%; +84 K) with graphite, against 66 K. Those figures count as 650 °C the 2 that didn't grow below that, and the 7 that didn't decompose (1 with graphite)."], "members": [{"member": "Mo(110)", "note": "Near or below the simulated amounts of O*, DFT's layers rebuild the face or react, so their saturation is unsure, and a real face may go on reacting.", "rev-vdW-DF2": 0.0, "r²SCAN+rVV10": 0.0, "optB88-vdW": 0.0, "RPBE": 0.0}, {"member": "Mo(111)", "note": "Near or below the simulated amounts of Cl*, DFT's layers rebuild the face or react, so their saturation is unsure, and a real face may go on reacting.", "rev-vdW-DF2": 0.0, "r²SCAN+rVV10": 0.0, "optB88-vdW": 0.0, "RPBE": 0.0}, {"member": "Mo(321)", "note": "In the model all sites are alike, and each fragment and top has the best place that was found, so on this face every site can act as the step's edge, and the terraces have no paths of their own. Up to 400 °C the film is etched as MoOCl3 in only some functionals (225 to 400 °C in RPBE), so that may be their error. Up to 400 °C the film is etched as MoO2Cl2 in only some functionals (200 °C in RPBE), so that may be their error. Near or below the simulated amounts of O*, DFT's layers rebuild the face or react, so their saturation is unsure, and a real face may go on reacting.", "rev-vdW-DF2": 0.0, "r²SCAN+rVV10": 0.0, "optB88-vdW": 0.0, "RPBE": 0.0}], "agreement": {"margin": 25.0, "all methods but RPBE": {"on_each_member's_sign": {"agree": 0, "disagree": 0, "too_close_to_tell": 3}, "on_each_pair's_order": {"agree": 0, "disagree": 0, "too_close_to_tell": 3}}, "all methods": {"on_each_member's_sign": {"agree": 0, "disagree": 0, "too_close_to_tell": 3}, "on_each_pair's_order": {"agree": 0, "disagree": 0, "too_close_to_tell": 3}}, "r²SCAN+rVV10 against rev-vdW-DF2": {"on_each_member's_sign": {"agree": 0, "disagree": 0, "too_close_to_tell": 3}, "on_each_pair's_order": {"agree": 0, "disagree": 0, "too_close_to_tell": 3}, "mean_difference": 0.0, "mean_absolute_difference_as_percent_of_the_mean_size": null, "mean_absolute_difference_in_changes_between_members_as_percent_of_their_mean_size": null}, "optB88-vdW against rev-vdW-DF2": {"on_each_member's_sign": {"agree": 0, "disagree": 0, "too_close_to_tell": 3}, "on_each_pair's_order": {"agree": 0, "disagree": 0, "too_close_to_tell": 3}, "mean_difference": 0.0, "mean_absolute_difference_as_percent_of_the_mean_size": null, "mean_absolute_difference_in_changes_between_members_as_percent_of_their_mean_size": null}, "RPBE against rev-vdW-DF2": {"on_each_member's_sign": {"agree": 0, "disagree": 0, "too_close_to_tell": 3}, "on_each_pair's_order": {"agree": 0, "disagree": 0, "too_close_to_tell": 3}, "mean_difference": 0.0, "mean_absolute_difference_as_percent_of_the_mean_size": null, "mean_absolute_difference_in_changes_between_members_as_percent_of_their_mean_size": null}}}]}